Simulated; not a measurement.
{"formula": "Fr4RhO5", "space_group": "I4", "property": "Bader charges", "method": {"name": "r²SCAN, with Bader's analysis of the density", "program": "our DFT code", "known_error": "In our tests on over 100 crystals, our DFT code's and VASP's mean charges of an element differed by 0.01 e in the median, and by about 0.3 e at most, in perchlorates, where our DFT code's match a calculation with all the electrons."}, "notes": ["Sites are numbered by element in the order of the structure's list, and are given only where an element's atoms differ by 0.05 e or more.", "A Bader charge is not an oxidation state: in a salt it's usually smaller, and in an alloy it also counts how the atoms share the space.", "Our own script averages the atoms' charges, and gives any maximum of the density on a bond between two like atoms of a non-metal or metalloid to those atoms.", "The values leave out spin–orbit coupling.", "The remaining notes are on the crystal's structure and ground state.", "Nearly all the compounds of Fr from which the hull is built are copies of like elements' compounds, so a missing competing phase is likelier than usual.", "The magnetic orders were compared without spin–orbit coupling, which is strong on Rh, and can change which is lowest.", "r²SCAN can choose the wrong magnetic order, or give one to a crystal that really has none."], "caution": "The crystal's structure or ground state is in some doubt; see the notes after the results.", "structure": {"cell": {"a": 9.033, "c": 6.003}, "sites": [["Fr", "8c", 0.1073, 0.2989, 0], ["Rh", "2a", 0, 0, 0.4512], ["O", "2a", 0, 0, 0.1456], ["O", "8c", 0.068, 0.198, 0.5014]], "relaxed_in": "r²SCAN", "starting_structure": "a guess, made by putting other elements into another crystal's structure, with its cell estimated from like compounds, by learned potentials and a fit to DFT's volumes"}, "values": {"mean_charges_e": {"Fr": 0.85, "Rh": 1.83, "O": -1.05}, "charges_of_unlike_sites_e": {"O1": -0.95, "O2": -1.07}, "mean_basin_volumes_Å3": {"Fr": 37.7, "Rh": 12.7, "O": 16.3}}, "ground_state": {"method": "r²SCAN", "program": "our DFT code", "energy_above_hull_meV_per_atom": 14, "magnetic_order": "antiferromagnetic"}, "notes_on_the_results": {"notes": ["The remaining notes are on the crystal's structure and ground state.", "Without a U, the gap in r²SCAN of a compound with moments on an open d shell can be several times too narrow."]}, "run_times": {"this_property": ["Our DFT code, r²SCAN single point with Bader charges (20 atoms, 80 k-points, spin-polarised): 86 s on 16 vCPUs (Intel Xeon)."]}}